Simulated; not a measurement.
{"formula": "PbZr3O7", "space_group": "P2_1/m", "property": "lattice thermal conductivity", "of": {"temperature_K": 300}, "method": {"name": "harmonic phonons by finite displacements in r²SCAN", "program": "Our DFT code for the forces and phonopy 4.13 for the interpolation, with our own scripts for the force constants and sums", "known_error": "In our tests of r²SCAN, 11 of 136 crystals with a measured structure had an imaginary mode, and in 7 crystals whose lowest mode was at 20i to 73i cm⁻¹, VASP's lay within 9 cm⁻¹ of it."}, "notes": ["The vibrations are calculated without spin–orbit coupling, which can shift them with such heavy atoms.", "The remaining notes are on the crystal's structure and ground state.", "The gap in r²SCAN is typically 20 to 30% too narrow, by our tests.", "With spin–orbit coupling a gap in r²SCAN is usually too narrow, so it needn't be nearer the real one than the gap without."], "structure": {"cell": {"a": 7.059, "b": 4.005, "c": 11.647, "beta": 97.64}, "sites": [["Pb", "2e", 0.0164, 0.25, 0.3705], ["Zr", "2e", 0.3125, 0.25, 0.9318], ["Zr", "2e", 0.4498, 0.25, 0.6061], ["Zr", "2e", 0.7623, 0.25, 0.8429], ["O", "2e", 0.0509, 0.25, 0.8592], ["O", "2e", 0.1561, 0.25, 0.5575], ["O", "2e", 0.2455, 0.25, 0.1087], ["O", "2e", 0.4475, 0.25, 0.7863], ["O", "2e", 0.5294, 0.25, 0.4312], ["O", "2e", 0.6391, 0.25, 0.0162], ["O", "2e", 0.7484, 0.25, 0.6712]], "relaxed_in": "r²SCAN", "starting_structure": "a guess, made by putting other elements into another crystal's structure, and relaxing or resizing it with learned potentials"}, "values": {"conductivity_W_per_m_K": null}, "ground_state": {"method": "r²SCAN", "program": "our DFT code", "energy_above_hull_meV_per_atom": 58, "magnetic_order": "none"}, "notes_on_the_results": {"notes": ["No conductivity was calculated, since the Boltzmann equation needs every phonon to be real.", "There are imaginary modes at 6 of the 8 wavevectors that were calculated. The lowest calculated mode is 39i cm⁻¹ at Γ. It has 60% of its kinetic energy on Pb, 21% on Zr and 19% on O, and moves the atoms mostly along b. O moves furthest. So the crystal would distort at 0 K, unless zero-point motion prevents it. Heat can make such a structure stable, which harmonic phonons can't show."]}, "run_times": {"this_property": ["Our DFT code, r²SCAN single point (22 atoms, 48 k-points): 27 s on 4 vCPUs (AMD EPYC).", "Our DFT code, r²SCAN single point, 178 runs: from 10 s (22 atoms, 48 k-points) to 42 s (44 atoms, 24 k-points) on 16 vCPUs (AMD EPYC), summing to 64 min.", "Our DFT code, r²SCAN DFPT permittivity and Born charges with their ground state (22 atoms, 30 k-points, further k-points of its own for the field's response): 23 s on 16 vCPUs (AMD EPYC).", "phonopy, phonon spectrum and thermal properties from given force constants (22 atoms): 15 s on 4 vCPUs (Intel Xeon).", "phonopy, phonon density of states from given force constants (22 atoms): 4 s on 4 vCPUs (Intel Xeon).", "Together these used 17 vCPU-hours."]}}